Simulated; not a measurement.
{"formula": "Li4TcH6", "space_group": "C2/c", "property": "magnetic ground state among collinear orders", "method": {"name": "r²SCAN", "program": "dft", "known_error": "On insulators without a U in our tests, it told rightly whether a magnet has a net moment or is an antiferromagnet in 124 of 135, missed measured ordered moments by 0.4 μB on average, and gave an order to 9 of 22 that really have none. Its competing phases and elements may have used any of our builds. Put on one zero, their energies agreed within 0.13 meV per atom in nine of ten, but about one magnetic run in fifty ended in another state."}, "notes": ["The moments are spins alone, and a site's is that within a sphere whose radius is about 0.4 of its atom's shortest bond."], "caution": "Some of these results are doubtful; see the notes after them.", "values": {"magnetic_order": "ferromagnetic", "kind_of_order_is_decided_in_this_method": false, "net_moment_μB_per_formula_unit": 1.0, "magnetisation_T": 0.12, "site_moments_μB": {"Tc": 0.43}, "list_of_orders_from_another_structure_or_filling": [{"order": "spins opposed in all of the Tc–Tc pairs at 4.98 Å, 1/3 at 5.02 Å and 2/3 at 5.78 Å", "energy_meV_per_magnetic_atom": -76}, {"order": "spins opposed in half of the Tc–Tc pairs at 4.98 Å, half at 5.02 Å and 1/3 at 5.78 Å", "energy_meV_per_magnetic_atom": -71}, {"order": "spins opposed in none of the Tc–Tc pairs at 4.98 Å, 2/3 at 5.02 Å and 2/3 at 5.78 Å", "energy_meV_per_magnetic_atom": -68}, {"order": "parallel spins", "energy_meV_per_magnetic_atom": 0}]}, "structure": {"cell": {"a": 8.294, "b": 8.154, "c": 5.746, "beta": 91.15}, "sites": [["Li", "4e", 0, 0.1194, 0.25], ["Li", "4e", 0, 0.7611, 0.25], ["Li", "8f", 0.1715, 0.4234, 0.4076], ["Tc", "4c", 0.25, 0.25, 0], ["H", "8f", 0.0705, 0.362, 0.0414], ["H", "8f", 0.1222, 0.0797, 0.9441], ["H", "8f", 0.2397, 0.2887, 0.6971]], "relaxed_in": "r²SCAN", "starting_structure": "a guess, made by putting other elements into another crystal's structure, and relaxing or resizing it with learned potentials"}, "ground_state": {"method": "r²SCAN", "program": "dft", "energy_above_hull_meV_per_atom": 47}, "notes_on_the_results": {"notes": ["By their coarse meshes of k-points, the list's energies can be several meV off.", "The crystal's relaxation began in space group R-3c with 22 atoms in the primitive cell, and didn't keep that symmetry.", "The magnetic order is undecided, since the lowest states are too close to rank with confidence. One of them has opposed spins and no net moment, and the values are for another.", "This is the lowest state found from seven collinear starts. The list's distances and energies, per Tc, are from rougher runs with fewer k-points, on the structure to which parallel spins first relaxed. With the two compared states relaxed and with the full k-points, the best other state lies 0.8 meV per Tc higher. The gap depends on the order: in r²SCAN and on the same k-points, another state, with opposed spins and no net moment, has a gap that is 0.21 eV wider. The list leaves out further states, from +38 up. In the list, the state at 0 is a metal.", "Parallel spins gain 106 meV per Tc by a distortion that changes the crystal's symmetry, to which an opposed order led, and the comparison allows for that.", "The list is from before parallel spins gained 106 meV per Tc, so its differences hold much of that gain, and aren't couplings of the spins.", "Without a U, the gap in r²SCAN of a compound with moments on an open d shell can be several times too narrow."]}}